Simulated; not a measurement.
{"formula": "Rb2ZrH6", "space_group": "Ama2", "property": "orbital make-up of the electronic states", "method": {"name": "r²SCAN, with Löwdin's projections of the states", "program": "our DFT code", "known_error": "In our tests on 61 crystals, our DFT code and VASP agreed within 0.05 eV on a centre and 1 point on a share nine times in ten, but another choice of orbitals often changes a share by 10 to 60% of itself, and typically moves a centre by 0.1 eV, or by 0.3 for an early metal's d and 0.7 for a metal's p."}, "notes": ["Our DFT code projects the states on free atoms' orbitals, made orthogonal by Löwdin's method, and our own script averages over energy, so counts and shares are approximate.", "A shell's centre is the mean energy of the middle 80% of its filled states, over all its element's atoms, and its marks are the means around their 10% and 90% points. Its count includes its share of the bonds, so a formally empty shell has one too.", "Energies are from the valence-band top, and states are counted down to −12 eV, or −17 for Rb 4p and Zr 4d. A shell may have gaps between its marks, so its centre is a mean and needn't be a level. Weight in a distant band can pull a mark far out, and the centre too.", "The shares of the highest filled and the lowest empty state are means over any states that are degenerate with them. Those within 0.3 eV can differ, since a flatter band nearby can outweigh that state.", "The rest of the states lies in shells that aren't named, such as most elements' outer s, or in no orbital, as between the atoms. At the lowest empty state it is so large that the named shells are a poor description. Most metals' empty p shells aren't projected on, so their neighbours' counts and shares take in part of that weight.", "These states are calculated without spin–orbit coupling, which would split Rb 4p.", "The remaining notes are on the crystal's structure and ground state.", "The gap in r²SCAN is typically 20 to 30% too narrow, by our tests."], "values": {"filled_shells": {"Rb 4p": {"electrons_per_atom": 6.0, "centre_eV": -10.13, "lower_mark_eV": -10.8, "upper_mark_eV": -9.6}, "Zr 4d": {"electrons_per_atom": 2.9, "centre_eV": -1.04, "lower_mark_eV": -1.9, "upper_mark_eV": -0.3}, "H 1s": {"electrons_per_atom": 1.3, "centre_eV": -1.39, "lower_mark_eV": -3.5, "upper_mark_eV": -0.4}}, "shares_within_0.3_eV_of_the_valence_band_top_percent": {"H 1s": 60, "Zr 4d": 37, "the rest": 3}, "shares_within_0.3_eV_of_the_conduction_band_bottom_percent": {"Zr 4d": 56, "H 1s": 12, "the rest": 32}, "shares_of_the_highest_filled_state_percent": {"H 1s": 60, "Zr 4d": 38, "the rest": 2}, "shares_of_the_lowest_empty_state_percent": {"Zr 4d": 50, "H 1s": 10, "the rest": 41}}, "structure": {"cell": {"a": 6.529, "b": 11.951, "c": 6.735}, "sites": [["Rb", "8c", 0.0022, 0.1632, 0], ["Zr", "4b", 0.25, 0.4635, 0.0301], ["H", "4a", 0, 0, 0.3238], ["H", "4b", 0.25, 0.3239, 0.1751], ["H", "4b", 0.25, 0.3357, 0.8409], ["H", "4b", 0.25, 0.4879, 0.3187], ["H", "8c", 0.0498, 0.0899, 0.5904]], "relaxed_in": "r²SCAN", "starting_structure": "a guess, made by putting other elements into another crystal's structure, and relaxing or resizing it with learned potentials"}, "ground_state": {"method": "r²SCAN", "program": "our DFT code", "energy_above_hull_meV_per_atom": 0, "magnetic_order": "none"}, "notes_on_the_results": {"notes": ["The highest energy at which Rb 4p holds most of the states is −9.32 eV, and the next band begins 4.40 eV above that.", "The remaining notes are on the crystal's structure and ground state.", "The crystal's relaxation began in space group Cc with 18 atoms in the primitive cell, and ended within 0.03 Å of the higher symmetry of space group Ama2."]}, "run_times": {"this_property": ["Our DFT code, r²SCAN single point with density of states (18 atoms, 100 k-points, 900-point k-mesh for the density of states): 62 s on 16 vCPUs (Intel Xeon)."]}}